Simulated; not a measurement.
{"film": "amorphous In–Ga–Zn oxide (In:Ga:Zn = 1:3:6)", "defect": "one added F", "series": "Added F atoms in amorphous In–Ga–Zn oxide (In:Ga:Zn = 1:3:6), from site to site", "method": "Plane-wave PAW DFT in our DFT code, at the one k-point (¼, ¼, ¼) and at the film's own fixed lattice. r²SCAN found the structures, with the middle of a smooth cutoff at 330 eV in the searches and then at 540 eV. HSE06, DD-PBE0 and HISS are single points at those structures, at 510 eV. DD-PBE0 has 1/ε∞ = 0.288 of exact exchange, by the film's calculated ε∞, and HISS is a double range-separated hybrid. An even number of electrons was relaxed without spin, and then tested for a lower magnetic state in r²SCAN, but not in the hybrids. \"HSE06, relaxed\" is no single point, but has each structure converged again in HSE06. At each charge DFT relaxed starting structures about the site. Where a first round of those gave a form of the wanted sort, with an even number of electrons, a learned potential proposed more. The lowest form of that sort was taken, which needn't be the lowest in the cell. Where hops were searched, it then settled, step by step, into any lower minimum that it reaches with its charge kept, either over less than 0.2 eV or, if that minimum is no hop away, by a way no higher than its lowest hop. The film wasn't annealed about it. Only the ion F⁻ was searched, between the film's atoms or in the place of an O that it pushes out. The first starts lay within about 3.5 Å of the chosen O, and were followed wherever they relaxed to. A hop moves the defect by over 1.5 Å, or changes which anions are bonded to each other. It keeps its charge all the way, and in r²SCAN has a barrier back of at least 0.15 eV. Ways on which the charge leaves for a band weren't aimed at, and don't count. A move of under 2.5 Å counts only if the ion both loses a metal and gains one. Changing places with an O was hardly searched. A hop may only cross the void that it's in, and leaving that can take several times as much, so the lowest doesn't show how mobile it is. A hop's barrier is r²SCAN's highest saddle over the start, with no zero-point energy or correction for images. Where it has several, those within 0.1 eV of that one were tested too, and some lower ones, as where its prefactor is large. Its rate adds the waiting time over any of them that lengthens the wait by a quarter or more in some method. An untested one may still be the slowest. A rate is along that one way, and counts no time in any minimum but the start. A hop's end may fall further. A single hop may be undone, so these aren't the activation energies of diffusion. Climbing-image nudged elastic bands (NEBs) ran towards the likeliest neighbouring minima. A saddle was sought at each hump, and any that converged was relaxed down both sides, until saddles, or NEBs with no hump, joined the two ends, or a few rounds had run. The lowest hops found are given, with each sort of end in turn. Rates are from harmonic transition-state theory with quantum modes and no thermal expansion, times Skodje and Truhlar's tunnelling factor for a parabolic barrier. A prefactor is one saddle's rate divided by exp(−barrier/kT), so it includes the zero-point energy, which the barrier leaves out. Every method's rate has r²SCAN's prefactor, in which any other mode within 15 cm⁻¹ of zero counts as 15. The modes are the whole cell's, at the lower cutoff. Structures and charges are r²SCAN's. A way that was still unjoined after a few rounds of NEBs was dropped, unless those put it under every joined hop, in which case more were run. In, Ga and Zn count as bonded to O, F or N within 2.65, 2.35 and 2.5 Å, and to Cl within 0.35 more. Two anions are bonded within 2.1 Å, or 2.3 with Cl. A metal's count of O leaves out an added O₂. Its bond to O is broken or made if it passes that length by 0.15 Å on both sides.", "film's_making": "The film is modelled by 8 cubic, periodic and stoichiometric cells of 154 atoms, with no surface and no hydrogen of their own. A learned potential cooled each from a melt, at 10 K/ps from 1,900 to 700 K, at no pressure. r²SCAN relaxed the cells to zero pressure, though a cube keeps a shear stress of about 1 GPa, and aged them: it put a vacancy (neutral, and +2) or a proton at each O, or a hydride beside each metal atom, relaxed, undid that and relaxed again, and kept any form that was over 0.04 eV lower with no O–O or metal–metal bond. A wider search can still find lower ones. A sputtered or ALD film isn't made so, and its structure may differ.", "known_errors": "At 14 sites of seven such defects in two compositions, r²SCAN's search was repeated with about twice the starts and paths. Two, of F and Cl in an O's place, found lower starts and hadn't ended. Of the others' 14 lowest barriers, eight stayed within 0.05 eV, and six fell, by 3 to 23%, so a lower hop is often missed. Converged again in cells four times as large, in r²SCAN at the lower cutoff, 13 barriers moved by 0.06 eV (root mean square; 4% of their mean), and one of them by about 20%. Another, which moves 26 atoms, didn't converge there. At the same structures, 94 r²SCAN barriers, none of them O₂'s, differed in VASP by 0.05 eV (root mean square; 4% of their mean), and the oxide ion's by 9%. Against the RPA at the same structures, 131 barriers of F, Cl, N₂ and the oxide ion differed by 8% in r²SCAN, 4% in HSE06, 5% in DD-PBE0 and 14% in HISS (root mean squares, over their mean of 1.3 eV). These defects' prefactors weren't tested, and nor was the harmonic approximation.", "lab_check": "We know of no measured barrier or rate that is surely this defect's, so these values are unchecked.", "cell": {"atoms": "In7 Ga21 Zn42 O84", "side_Å": 12.47, "film's_density_g/cm³": 5.44}, "site": "cell 4, site 70, an O that was chosen at random, apart from its cell's others", "charges": [{"charge": "−1", "start": {"it_is": "a fluoride ion", "its_anions": [{"atom": "F", "its_metals_(and_how_many_O_each_has)": "Zn at 1.97 Å (4 O), Zn at 2.15 Å (4 O), Zn at 2.32 Å (4 O)", "Bader_charge_e": -0.8}]}, "search": "42 relaxations at neighbouring places, 40 NEBs and 34 saddles, some of which may be the same", "hops": [{"hop": "F moves to another place", "its_move_Å": 3.74, "its_metals": {"kept": "none", "lost": "Zn3", "gained": "InZn2"}, "saddles_on_the_way": 3, "film's_change": {"furthest_move": "F by 3.74 Å", "move_over_0.5_Å": "1 F, 4 O, 1 In and 1 Zn", "bonds_broken": "2 In–O and 2 Zn–O", "bonds_made": "2 In–O, 2 Ga–O and 4 Zn–O"}, "saddle": {"its_unstable_mode_moves_most": "F", "its_anions": [{"atom": "F", "its_metals_(and_how_many_O_each_has)": "Zn at 2.05 Å (3 O), Zn at 2.09 Å (4 O)"}], "atoms_within_3.5_Å_of_the_moving_F_xyz": "F 0.00 0.00 0.00; Zn 1.97 0.57 -0.08; Zn -0.05 0.91 1.88; Zn -1.72 -1.78 0.87; O -0.18 1.18 -2.37; O 1.91 0.25 1.85; O 2.20 -1.01 -1.20; O -1.18 -0.71 2.38; Zn 0.71 -0.46 -2.69; In -0.22 2.72 -0.98; O -0.12 2.71 1.05; O -2.74 -0.93 -0.46; Zn 0.98 -2.75 -0.78; O 2.02 2.41 -0.88; O -0.73 -3.36 0.27", "imaginary_wavenumber_cm⁻¹": 60}, "end": {"it_is": "a fluoride ion", "its_anions": [{"atom": "F", "its_metals_(and_how_many_O_each_has)": "Zn at 1.96 Å (3 O), In at 2.21 Å (5 O), Zn at 2.23 Å (4 O)", "Bader_charge_e": -0.79}]}, "end_over_the_start_eV": {"r²SCAN": 0.34, "HSE06": 0.42, "DD-PBE0": 0.44, "HISS": 0.53, "HSE06, relaxed": 0.42}, "barrier's_range_across_methods": {"eV": 0.16, "percent_of_their_mean": 19}, "zero-point_change_eV": -0.01, "rates": {"100 °C": {"prefactor_THz": 0.69, "log10_of_the_rate_per_second": {"r²SCAN": 1.5, "HSE06": 0.9, "DD-PBE0": 0.6, "HISS": -0.6, "HSE06, relaxed": 0.8}, "range_in_decades": 2.1}, "250 °C": {"prefactor_THz": 0.64, "log10_of_the_rate_per_second": {"r²SCAN": 4.4, "HSE06": 4.0, "DD-PBE0": 3.8, "HISS": 2.9, "HSE06, relaxed": 3.9}, "range_in_decades": 1.5}, "400 °C": {"prefactor_THz": 0.61, "log10_of_the_rate_per_second": {"r²SCAN": 6.0, "HSE06": 5.7, "DD-PBE0": 5.5, "HISS": 4.9, "HSE06, relaxed": 5.7}, "range_in_decades": 1.2}}}, {"hop": "F moves to another place", "its_move_Å": 4.42, "its_metals": {"kept": "none", "lost": "Zn3", "gained": "InZn2"}, "saddles_on_the_way": 4, "film's_change": {"furthest_move": "F by 4.42 Å", "move_over_0.5_Å": "1 F, 4 O and 1 Zn", "bonds_broken": "1 In–O and 2 Zn–O", "bonds_made": "1 Ga–O and 2 Zn–O"}, "saddle": {"its_unstable_mode_moves_most": "F", "its_anions": [{"atom": "F", "its_metals_(and_how_many_O_each_has)": "Zn at 2.11 Å (4 O), Zn at 2.13 Å (4 O), Zn at 2.33 Å (3 O), Zn at 2.42 Å (4 O)"}], "atoms_within_3.5_Å_of_the_moving_F_xyz": "F 0.00 0.00 0.00; Zn -1.58 -1.37 0.31; Zn 1.61 1.02 -0.95; Zn -1.21 0.54 -1.92; O 0.61 -0.02 -2.34; Zn -0.02 -0.55 2.35; O -1.76 0.10 1.70; Zn 1.41 -1.58 -1.51; O 1.67 0.32 2.18; O -0.30 -2.39 1.56; O -2.52 -0.74 -1.30; O 2.90 -0.46 -0.52; O 1.91 2.39 0.24; In -1.81 2.25 1.38; Ga 3.17 -0.42 1.30", "imaginary_wavenumber_cm⁻¹": 97}, "end": {"it_is": "a fluoride ion", "its_anions": [{"atom": "F", "its_metals_(and_how_many_O_each_has)": "Zn at 2.08 Å (3 O), Zn at 2.12 Å (4 O), In at 2.15 Å (5 O)", "Bader_charge_e": -0.8}]}, "end_over_the_start_eV": {"r²SCAN": 0.08, "HSE06": 0.13, "DD-PBE0": 0.16, "HISS": 0.21, "HSE06, relaxed": 0.14}, "barrier_eV": {"HSE06": 0.86, "DD-PBE0": 0.87, "HISS": 0.89, "HSE06, relaxed": 0.87}, "barrier's_range_across_methods": {"eV": 0.06, "percent_of_their_mean": 6}, "zero-point_change_eV": 0.01, "other_saddles_that_slow_it": [{"over_r²SCAN's_highest_eV": {"r²SCAN": -0.08, "HSE06": -0.09, "DD-PBE0": -0.08, "HISS": -0.02}, "imaginary_wavenumber_cm⁻¹": 55, "zero-point_change_eV": 0.0, "prefactor_THz": {"100 °C": 0.26, "250 °C": 0.24, "400 °C": 0.23}}], "rates": {"100 °C": {"prefactor_THz": 0.11, "log10_of_the_rate_per_second": {"r²SCAN": -0.2, "HSE06": -0.6, "DD-PBE0": -0.7, "HISS": -1.0, "HSE06, relaxed": -0.7}, "range_in_decades": 0.8}, "250 °C": {"prefactor_THz": 0.12, "log10_of_the_rate_per_second": {"r²SCAN": 3.0, "HSE06": 2.7, "DD-PBE0": 2.6, "HISS": 2.4, "HSE06, relaxed": 2.6}, "range_in_decades": 0.6}, "400 °C": {"prefactor_THz": 0.12, "log10_of_the_rate_per_second": {"r²SCAN": 4.8, "HSE06": 4.6, "DD-PBE0": 4.5, "HISS": 4.3, "HSE06, relaxed": 4.5}, "range_in_decades": 0.5}}, "notes": ["Its rates count the other saddle given too, while the barrier and the prefactor beside them are those of r²SCAN's highest alone. A height over it is from single points at both saddles, as the search left them, with spin tested only at a narrow gap. Relaxed HSE06 takes HSE06's."]}], "barriers_of_the_other_hops_that_were_found,_in_r²SCAN_at_the_lower_cutoff_eV": [0.98, 1.83, 1.88, 2.13, 2.18], "notes": ["It also shifts to and from a neighbouring place, over less than 0.2 eV and with too low a barrier back to count as a hop.", "r²SCAN's search also met a minimum 0.30 eV under the start, with the defect 4.7 Å away and 7 of the atoms moved by over 0.5 Å."]}], "note_on_the_runs": "A run of rough relaxations has up to four, with the time of all and the steps of the longest.", "run_times": ["rough r²SCAN relaxations of a search, in our DFT code, 12 runs (155 atoms): 162 to 1,141 s each on 4 vCPUs (AMD EPYC, Intel Xeon).", "rough r²SCAN bands, with their saddles and descents, in our DFT code, 40 runs (155 atoms): 235 to 6,059 s each on 4 vCPUs (AMD EPYC, Intel Xeon).", "r²SCAN saddle search and single point, in our DFT code, 2 runs (155 atoms): 278 to 630 s each on 8 vCPUs (Intel Xeon).", "single points in HSE06, DD-PBE0, HISS, with the search for lower states, in our DFT code, 4 runs (155 atoms): 40 to 71 s each on one H100.", "HSE06 saddle search and single point, in our DFT code, 2 runs (155 atoms): 27 to 34 s each on one H100.", "r²SCAN relaxation and single point, in our DFT code, 2 runs (155 atoms): 444 to 464 s each on 8 vCPUs (Intel Xeon).", "HSE06 relaxation and single point, in our DFT code, 2 runs (155 atoms): 23 to 29 s each on one H100.", "the whole cell's rough r²SCAN force constants, by finite differences, in our DFT code, 5 runs (155 atoms): 173 to 225 s each on one H100.", "single points in r²SCAN, HSE06, DD-PBE0, HISS, with the search for lower states, in our DFT code, 3 runs (155 atoms): 46 to 53 s each on one H100."]}